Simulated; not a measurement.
{"formula": "Sc5Ni9Si7", "space_group": "P-6", "property": "plasma frequency and Fermi velocity", "method": {"name": "r²SCAN", "program": "The DFT code and BoltzTraP2 26.3.1", "known_error": "In our tests on 28 metals, its plasma frequencies missed the measured ones by 13% in the median and were mostly too high, most of all in the magnets Fe and FeSn, at 1.7 and 2.6 times the measured."}, "notes": ["BoltzTraP2 interpolated the bands from 612 irreducible k-points. The sums over the Fermi surface are at 300 K, without spin–orbit coupling. The plasma frequency is Drude's, unscreened. All electrons are taken to have one mean free path λ, which isn't calculated. Correlations that make electrons heavier are left out."], "structure": {"cell": {"a": 9.355, "c": 3.766}, "sites": [["Sc", "1a", 0, 0, 0], ["Sc", "1d", "1/3", "2/3", 0.5], ["Sc", "3j", 0.4351, 0.2127, 0], ["Ni", "3j", 0.1129, 0.7342, 0], ["Ni", "3k", 0.0313, 0.2779, 0.5], ["Ni", "3k", 0.4927, 0.4551, 0.5], ["Si", "1f", "2/3", "1/3", 0.5], ["Si", "3j", 0.0911, 0.4781, 0], ["Si", "3k", 0.2337, 0.2187, 0.5]], "relaxed_in": "r²SCAN", "starting_structure": "a guess, made by putting other elements into another crystal's structure, and relaxing or resizing it with learned potentials"}, "values": {"plasma_frequency_eV": 1.32, "rms_fermi_velocity_1e5_m_per_s": 1.64, "resistivity_times_mean_free_path_1e-16_ohm_m2": 50.3, "lowest_plasma_frequency_eV": 1.2, "highest_plasma_frequency_eV": 1.53, "resistivity_times_mean_free_path_along_best_axis_1e-16_ohm_m2": 36.8, "resistivity_times_mean_free_path_along_worst_axis_1e-16_ohm_m2": 61.6}, "ground_state": {"method": "r²SCAN", "program": "dft", "energy_above_hull_meV_per_atom": 11, "magnetic_order": "none"}, "notes_on_the_results": {"notes": ["The plasma frequency is 1.20 eV in the ab plane and 1.53 along c, with a root mean square of 1.32. On their own k-mesh, these sums have 0.33 states per eV and atom at the Fermi level.", "The resistivity times λ is 61.6 × 10⁻¹⁶ Ω m² in the ab plane and 36.8 along c, with a harmonic mean of 50.3."]}, "run_times": {"this_property": ["r²SCAN single point with band energies, 7 runs (21 atoms, 275 k-points): from 16 s (bands at 35 k-points) to 2.5 min (bands at 612 k-points) on 16 vCPUs (AMD EPYC), summing to 8.2 min.", "BoltzTraP2, band interpolation and Boltzmann transport, 4 runs (21 atoms): from 3 s (9 bands, 35 irreducible k-points) to 4 s (10 bands, 612 irreducible k-points) on 4 vCPUs (AMD EPYC), summing to 14 s.", "Together these used 2.2 vCPU-hours."]}}